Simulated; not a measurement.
{"series": "Wet etching by F⁻, with 3 further water molecules: Si–OSiH₃, with OH or CH₃ on the centre", "what_changes": "the number of CH₃ groups on the centre", "about": "These values are gathered from the members' own records, and the series may have further members that aren't given here. A pair of members is compared in the methods that have both. The methods disagree on it if two put it in opposite orders, each by more than any stated margin, and it's otherwise too close to tell if one is within that margin. Signs are counted likewise. A percentage is null where the mean size is within the margin. Agreement between methods doesn't show that they're right.", "quantities": [{"quantity": "the free-energy barrier at 25 °C, in kJ/mol, as the largest rise from the separate reactants, their complex or an intermediate", "methods_and_checks": ["Each cluster is a free molecule, whose name gives the bond that breaks after a dash, or as atoms 1 and 2 of its SMILES, and one step's rate isn't a film's etch rate. The functionals' values are def2-TZVPD single points by PySCF 2.15.1, in SMD water unless another continuum is named, on B3LYP-D4's structures, which a learned potential proposed, and with B3LYP-D4's vibrations. Any CCSD(T) is Psi4 1.11's DLPNO, with MP2's correction to the basis limit and ωB97M-V's solvation. The separate reactants are the cluster alone, and the etchant with its waters, each at 1 mol/L but for water, which is pure. Every method's barrier is along the path whose top is the lowest found by ωB97M-V, though it may start from a minimum beside that path, and every method's highest free energy is on that same path, which needn't be the lowest by the other methods. These calculations missed their check against measurements. ωB97M-V's barriers are 13 kJ/mol (17%) off on average for molecules in water, and order 49 of 53 clearly different pairs rightly, but its differences are about as far off as the measured ones are large. Against films' etch rates it's 27 kJ/mol (30%) off for Si, Ge and their compounds, and 44 (54%) too low for metals' oxides. It orders only 24 of 35 clear pairs of films rightly, and wrongly makes nitride faster than silica in dilute HF, and Ge slower than Si in H₂O₂."], "members": [{"member": "Si(OH)₃–OSiH₃", "note": "Associative.", "ωB97M-V": 57.1, "PBE0-D3(BJ)": 58.0, "r²SCAN-D4": 48.9, "LC-ωPBE-D3(BJ)": 68.0, "CCSD(T)": 59.6, "ωB97M-V in C-PCM": 52.3}, {"member": "Si(CH₃)(OH)₂–OSiH₃", "note": "Associative.", "ωB97M-V": 64.0, "PBE0-D3(BJ)": 66.6, "r²SCAN-D4": 56.5, "LC-ωPBE-D3(BJ)": 74.8, "CCSD(T)": 67.0, "ωB97M-V in C-PCM": 60.1}, {"member": "Si(CH₃)₂(OH)–OSiH₃", "note": "Associative.", "ωB97M-V": 77.4, "PBE0-D3(BJ)": 82.1, "r²SCAN-D4": 73.0, "LC-ωPBE-D3(BJ)": 88.5, "CCSD(T)": 81.6, "ωB97M-V in C-PCM": 73.6}, {"member": "Si(CH₃)₃–OSiH₃", "note": "Associative.", "ωB97M-V": 85.9, "PBE0-D3(BJ)": 95.9, "r²SCAN-D4": 87.7, "LC-ωPBE-D3(BJ)": 97.0, "CCSD(T)": 93.5, "ωB97M-V in C-PCM": 83.8}], "agreement": {"margin": 4.0, "all methods": {"on_each_member's_sign": {"agree": 4, "disagree": 0}, "on_each_pair's_order": {"agree": 6, "disagree": 0}}, "PBE0-D3(BJ) against ωB97M-V": {"on_each_member's_sign": {"agree": 4, "disagree": 0}, "on_each_pair's_order": {"agree": 6, "disagree": 0}, "mean_difference": 4.55, "mean_absolute_difference_as_percent_of_the_mean_size": 6.4, "mean_absolute_difference_in_changes_between_members_as_percent_of_their_mean_size": 29.5}, "r²SCAN-D4 against ωB97M-V": {"on_each_member's_sign": {"agree": 4, "disagree": 0}, "on_each_pair's_order": {"agree": 6, "disagree": 0}, "mean_difference": -4.58, "mean_absolute_difference_as_percent_of_the_mean_size": 7.7, "mean_absolute_difference_in_changes_between_members_as_percent_of_their_mean_size": 33.2}, "LC-ωPBE-D3(BJ) against ωB97M-V": {"on_each_member's_sign": {"agree": 4, "disagree": 0}, "on_each_pair's_order": {"agree": 6, "disagree": 0}, "mean_difference": 11.0, "mean_absolute_difference_as_percent_of_the_mean_size": 15.4, "mean_absolute_difference_in_changes_between_members_as_percent_of_their_mean_size": 1.1}, "CCSD(T) against ωB97M-V": {"on_each_member's_sign": {"agree": 4, "disagree": 0}, "on_each_pair's_order": {"agree": 6, "disagree": 0}, "mean_difference": 4.32, "mean_absolute_difference_as_percent_of_the_mean_size": 6.1, "mean_absolute_difference_in_changes_between_members_as_percent_of_their_mean_size": 16.5}, "ωB97M-V in C-PCM against ωB97M-V": {"on_each_member's_sign": {"agree": 4, "disagree": 0}, "on_each_pair's_order": {"agree": 6, "disagree": 0}, "mean_difference": -3.65, "mean_absolute_difference_as_percent_of_the_mean_size": 5.1, "mean_absolute_difference_in_changes_between_members_as_percent_of_their_mean_size": 8.2}}}, {"quantity": "the path's highest free energy above the separate reactants at 25 °C, in kJ/mol", "methods_and_checks": ["Each cluster is a free molecule, whose name gives the bond that breaks after a dash, or as atoms 1 and 2 of its SMILES, and one step's rate isn't a film's etch rate. The functionals' values are def2-TZVPD single points by PySCF 2.15.1, in SMD water unless another continuum is named, on B3LYP-D4's structures, which a learned potential proposed, and with B3LYP-D4's vibrations. Any CCSD(T) is Psi4 1.11's DLPNO, with MP2's correction to the basis limit and ωB97M-V's solvation. The separate reactants are the cluster alone, and the etchant with its waters, each at 1 mol/L but for water, which is pure. Every method's barrier is along the path whose top is the lowest found by ωB97M-V, though it may start from a minimum beside that path, and every method's highest free energy is on that same path, which needn't be the lowest by the other methods. These calculations missed their check against measurements. ωB97M-V's barriers are 13 kJ/mol (17%) off on average for molecules in water, and order 49 of 53 clearly different pairs rightly, but its differences are about as far off as the measured ones are large. Against films' etch rates it's 27 kJ/mol (30%) off for Si, Ge and their compounds, and 44 (54%) too low for metals' oxides. It orders only 24 of 35 clear pairs of films rightly, and wrongly makes nitride faster than silica in dilute HF, and Ge slower than Si in H₂O₂."], "members": [{"member": "Si(OH)₃–OSiH₃", "ωB97M-V": 57.1, "PBE0-D3(BJ)": 58.0, "r²SCAN-D4": 47.3, "LC-ωPBE-D3(BJ)": 68.0, "CCSD(T)": 59.6, "ωB97M-V in C-PCM": 52.3}, {"member": "Si(CH₃)(OH)₂–OSiH₃", "ωB97M-V": 64.0, "PBE0-D3(BJ)": 66.6, "r²SCAN-D4": 56.5, "LC-ωPBE-D3(BJ)": 74.8, "CCSD(T)": 67.0, "ωB97M-V in C-PCM": 60.1}, {"member": "Si(CH₃)₂(OH)–OSiH₃", "ωB97M-V": 77.4, "PBE0-D3(BJ)": 82.1, "r²SCAN-D4": 73.0, "LC-ωPBE-D3(BJ)": 88.5, "CCSD(T)": 81.6, "ωB97M-V in C-PCM": 73.6}, {"member": "Si(CH₃)₃–OSiH₃", "ωB97M-V": 85.9, "PBE0-D3(BJ)": 95.9, "r²SCAN-D4": 87.7, "LC-ωPBE-D3(BJ)": 97.0, "CCSD(T)": 93.5, "ωB97M-V in C-PCM": 83.8}], "agreement": {"margin": 4.0, "all methods": {"on_each_member's_sign": {"agree": 4, "disagree": 0}, "on_each_pair's_order": {"agree": 6, "disagree": 0}}, "PBE0-D3(BJ) against ωB97M-V": {"on_each_member's_sign": {"agree": 4, "disagree": 0}, "on_each_pair's_order": {"agree": 6, "disagree": 0}, "mean_difference": 4.55, "mean_absolute_difference_as_percent_of_the_mean_size": 6.4, "mean_absolute_difference_in_changes_between_members_as_percent_of_their_mean_size": 29.5}, "r²SCAN-D4 against ωB97M-V": {"on_each_member's_sign": {"agree": 4, "disagree": 0}, "on_each_pair's_order": {"agree": 6, "disagree": 0}, "mean_difference": -4.98, "mean_absolute_difference_as_percent_of_the_mean_size": 8.3, "mean_absolute_difference_in_changes_between_members_as_percent_of_their_mean_size": 38.0}, "LC-ωPBE-D3(BJ) against ωB97M-V": {"on_each_member's_sign": {"agree": 4, "disagree": 0}, "on_each_pair's_order": {"agree": 6, "disagree": 0}, "mean_difference": 11.0, "mean_absolute_difference_as_percent_of_the_mean_size": 15.4, "mean_absolute_difference_in_changes_between_members_as_percent_of_their_mean_size": 1.1}, "CCSD(T) against ωB97M-V": {"on_each_member's_sign": {"agree": 4, "disagree": 0}, "on_each_pair's_order": {"agree": 6, "disagree": 0}, "mean_difference": 4.32, "mean_absolute_difference_as_percent_of_the_mean_size": 6.1, "mean_absolute_difference_in_changes_between_members_as_percent_of_their_mean_size": 16.5}, "ωB97M-V in C-PCM against ωB97M-V": {"on_each_member's_sign": {"agree": 4, "disagree": 0}, "on_each_pair's_order": {"agree": 6, "disagree": 0}, "mean_difference": -3.65, "mean_absolute_difference_as_percent_of_the_mean_size": 5.1, "mean_absolute_difference_in_changes_between_members_as_percent_of_their_mean_size": 8.2}}}]}